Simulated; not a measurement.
{"formula": "V2Os2Al", "space_group": "I4/mmm", "property": "plasma frequency and Fermi velocity", "method": {"name": "r²SCAN", "program": "The DFT code and BoltzTraP2 26.3.1", "known_error": "In our tests on 28 metals, its plasma frequencies missed the measured ones by 13% in the median and were mostly too high, most of all in the magnets Fe and FeSn, at 1.7 and 2.6 times the measured."}, "notes": ["BoltzTraP2 interpolated the bands from 273 irreducible k-points. The sums over the Fermi surface are at 300 K, without spin–orbit coupling. The plasma frequency is Drude's, unscreened. All electrons are taken to have one mean free path λ, which isn't calculated. Correlations that make electrons heavier are left out."], "structure": {"cell": {"a": 2.977, "c": 15.144}, "sites": [["V", "4e", 0, 0, 0.1984], ["Os", "4e", 0, 0, 0.396], ["Al", "2a", 0, 0, 0]], "relaxed_in": "r²SCAN", "starting_structure": "a guess, made by putting other elements into another crystal's structure, and relaxing or resizing it with learned potentials"}, "values": {"plasma_frequency_eV": 4.02, "rms_fermi_velocity_1e5_m_per_s": 5.59, "resistivity_times_mean_free_path_1e-16_ohm_m2": 18.7, "lowest_plasma_frequency_eV": 2.19, "highest_plasma_frequency_eV": 4.68, "resistivity_times_mean_free_path_along_best_axis_1e-16_ohm_m2": 14.1, "resistivity_times_mean_free_path_along_worst_axis_1e-16_ohm_m2": 54.3}, "ground_state": {"method": "r²SCAN", "program": "dft", "energy_above_hull_meV_per_atom": 0, "magnetic_order": "none"}, "notes_on_the_results": {"notes": ["The plasma frequency is 4.68 eV in the ab plane and 2.19 along c, with a root mean square of 4.02. On their own k-mesh, these sums have 0.27 states per eV and atom at the Fermi level.", "The resistivity times λ is 14.1 × 10⁻¹⁶ Ω m² in the ab plane and 54.3 along c, with a harmonic mean of 18.7."]}, "run_times": {"this_property": ["r²SCAN single point with band energies, 3 runs (5 atoms, 675 k-points): from 4 s (bands at 106 k-points) to 20 s (bands at 320 k-points) on 4 vCPUs, summing to 29 s.", "BoltzTraP2, band interpolation and Boltzmann transport, 2 runs (5 atoms, 4 bands): 4 s (106 irreducible k-points) and 5 s (273 irreducible k-points) on 4 vCPUs (AMD EPYC).", "Together these used 2.5 vCPU-minutes."]}}